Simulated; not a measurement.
{"formula": "Ba2SrB6O12", "space_group": "R-3c", "property": "lattice thermal conductivity", "of": {"temperature_K": 300}, "method": {"name": "the phonons' Boltzmann equation with three-phonon, four-phonon and isotope scattering, and wave-like tunnelling between branches, on forces from r²SCAN", "program": "The DFT code, and phono3py 4.13, with our own scripts for the force constants, the four-phonon rates and the isotopes' scattering", "known_error": "In our test of r²SCAN near 300 K on 44 crystals that are bonded in three dimensions, it lay typically 13% above single crystals' measured values and 50% above polycrystals', and one in ten was off by a factor of 2. Our first tests had four-phonon rates from the quartic constants alone. With this record's method, on r²SCAN's or r²SCAN+rVV10's forces from the DFT code, 68 crystals' conductivities near 300 K lay a median of 12% above their measured values, and missed them by a factor of 1.3 on average. Most of those have no molecular ion."}, "notes": ["Ba and Sr are ordered here on sites with like surroundings, over which a real sample may mix them at random. The conductivity is the ordered model's. Scattering by disorder is left out, so the disordered alloy's may be several times lower, above all where it mixes unlike masses.", "The conductivity is a mean over directions, for the perfect lattice as it is at 0 K, whether or not that survives to this temperature.", "The force constants were fitted to the forces in 34 randomly displaced supercells, with Born charges found by perturbation theory with r²SCAN.", "The strongest bonds set the cubic forces' share, which says little of a loosely held atom.", "The carriers' medians are weighted by the heat that each mode carries, and that of the free path needn't be the product of the other two. These medians follow whichever modes still carry the heat, so more scattering can raise them.", "Branches are counted from the lowest at each wavevector.", "The phonons' mesh has 147 wavevectors, and a listed mode's share of the heat is that of all its equivalent wavevectors together. The modes nearest Γ also stand for the longer waves that the mesh misses, so their shares, and those of the lowest frequencies, depend on the mesh.", "Tunnelling between branches is in the conductivity, and is left out of the shares of the heat and of the medians.", "An element's sites are numbered in the order in which the structure lists them.", "Wavevectors q are in the reciprocal axes of the conventional cell.", "The remaining notes are on the crystal's structure and ground state.", "The gap in r²SCAN is typically 20 to 30% too narrow, by our tests."], "structure": {"cell": {"a": 7.206, "c": 37.129}, "sites": [["Ba", "12c", 0, 0, 0.148], ["Sr", "6a", 0, 0, 0.25], ["B", "36f", 0.0398, 0.2146, 0.4599], ["O", "36f", 0.0063, 0.2612, 0.7954], ["O", "36f", 0.0381, 0.2077, 0.5412]], "relaxed_in": "r²SCAN", "starting_structure": "a guess, made by putting other elements into another crystal's structure, and relaxing or resizing it with learned potentials"}, "values": {"conductivity_W_per_m_K": 2.1, "conductivity_by_axis_W_per_m_K": {"a": 2.2, "b": 2.2, "c": 2.0}, "isotopically_pure_conductivity_W_per_m_K": 2.2, "conductivity_in_100_nm_grains_W_per_m_K": 1.6, "conductivity_by_axis_within_one_100_nm_grain_W_per_m_K": {"a": 1.7, "b": 1.7, "c": 1.4}, "frequency_below_which_heat_is_carried_in_100_nm_grains_cm-1": {"50%": 47, "90%": 115}, "percent_of_heat_by_the_lowest_three_branches_in_100_nm_grains": 50, "lattice_thermal_diffusivity_mm2_per_s": 1.1, "isochoric_heat_capacity_MJ_per_m3_K": 1.9, "heat_carriers": {"median_free_path_nm": 29, "median_speed_km_per_s": 2.6, "median_lifetime_ps": 8.7, "percent_of_heat_capacity_that_carries_half_the_heat": 0.64}, "frequency_below_which_heat_is_carried_cm-1": {"50%": 45, "90%": 92}, "percent_of_heat_by_frequency_cm-1": {"0 to 40": 42, "40 to 60": 38, "60 to 80": 7, "80 to 100": 4, "100 to 120": 2, "120 to 140": 1, "140 to 160": 1, "over 160": 5}, "percent_of_heat_by_branch": {"1": 21, "2": 25, "3": 6, "4": 17, "5": 14, "6": 3, "7 to 126": 15}, "modes_that_carry_the_most_heat": [{"branch": 4, "at": "q = (1/7, 0, 0)", "equivalent_wavevectors": 6, "frequency_cm-1": 46, "speed_km_per_s": 5.7, "lifetime_ps": 8.8, "percent_of_heat": 7.4}, {"branch": 2, "at": "q = (1/7, 0, 0)", "equivalent_wavevectors": 6, "frequency_cm-1": 26, "speed_km_per_s": 3.2, "lifetime_ps": 22, "percent_of_heat": 6.2}, {"branch": 5, "at": "q = (0, 0, 1)", "equivalent_wavevectors": 2, "frequency_cm-1": 31, "speed_km_per_s": 3.3, "lifetime_ps": 41, "percent_of_heat": 5.8}, {"branch": 2, "at": "q = (1/7, 0, 1)", "equivalent_wavevectors": 6, "frequency_cm-1": 29, "speed_km_per_s": 2.6, "lifetime_ps": 26, "percent_of_heat": 4.9}, {"branch": 5, "at": "q = (1/7, 0, 1)", "equivalent_wavevectors": 6, "frequency_cm-1": 50, "speed_km_per_s": 4.8, "lifetime_ps": 7.5, "percent_of_heat": 4.8}, {"branch": 2, "at": "q = (0, 1/7, 1)", "equivalent_wavevectors": 6, "frequency_cm-1": 31, "speed_km_per_s": 3.0, "lifetime_ps": 17, "percent_of_heat": 4.3}, {"branch": 4, "at": "q = (0, 1/7, 1)", "equivalent_wavevectors": 6, "frequency_cm-1": 47, "speed_km_per_s": 4.9, "lifetime_ps": 6.3, "percent_of_heat": 4.1}, {"branch": 1, "at": "q = (0, 1/7, 1)", "equivalent_wavevectors": 6, "frequency_cm-1": 29, "speed_km_per_s": 2.4, "lifetime_ps": 25, "percent_of_heat": 4.0}], "heat_capacity_weighted_anharmonic_linewidth_percent_of_frequency": 2.8, "cubic_forces_at_classical_thermal_displacements_percent_of_harmonic": 13, "four_phonon_percent_of_heat_carrying_phonons_scattering": 7, "tunnelling_percent_of_conductivity": 12}, "ground_state": {"method": "r²SCAN", "program": "dft", "energy_above_hull_meV_per_atom": 2, "magnetic_order": "none"}, "notes_on_the_results": {"notes": ["The isotopes' scattering is by Tamura's formula, with each atom's density of modes from our own sum over 7,936 wavevectors, in place of phono3py's widths.", "The four-phonon rates are our own sum of the golden rule. Beside the quartic constants, their amplitude has the cubic ones in second order, which cancel much of the quartic term where stiff bonds swing.", "Resonances, which the three-phonon rates already count, are subtracted from the four-phonon ones, and a rate that then falls below zero is set to zero.", "The conductivity along c may not be converged, since the mesh of phonons has no more wavevectors along c than the coarser one that checks it.", "The conductivity would be 6% higher without four-phonon scattering, and unchanged in the relaxation-time approximation.", "Our own correction for the longest sound waves, which phono3py's mesh samples poorly, gives 17% of the conductivity.", "The grains' walls are taken to scatter every phonon. The conductivity in grains includes 0.26 W/(m K) of tunnelling, which was calculated again with the walls' scattering added to the modes' widths. The values by axis within one grain include tunnelling.", "Tunnelling isn't calculated again for the mean values without four-phonon scattering and with one isotope of each element, but is held at 0.27 W/(m K).", "By the fitted force constants, the lowest optical mode at Γ is 37 cm⁻¹, moving the atoms mostly perpendicular to c, with 59% of its kinetic energy on Ba and 31% on O (16% on O1 and 15% on O2); and the lowest mode of the waves that double the cell, at q = (0, 0, 3/2), is 19 cm⁻¹, moving the atoms mostly perpendicular to c, with 46% of its kinetic energy on Ba, 31% on O (16% on O2 and 16% on O1), 12% on Sr and 10% on B. Under 40 cm⁻¹ the fit can be off by tens of cm⁻¹, and can hide a weak instability. A mode can be low because its atoms are heavy, so these shares needn't show which atom is held most loosely.", "A separate calculation of its harmonic spectrum, by frozen waves, found no imaginary mode at its own wavevectors."]}, "run_times": {"this_property": ["Drawing of randomly displaced supercells: 3 s on 4 vCPUs (Intel Xeon).", "r²SCAN single point, 38 runs: from 9 s (126 atoms, 2 k-points) to 34 s (210 atoms, 4 k-points) on 16 vCPUs (AMD EPYC), summing to 11 min.", "r²SCAN DFPT permittivity and Born charges with their ground state (42 atoms, 25 k-points, further k-points of its own for the field's response): 18 s on 16 vCPUs (AMD EPYC).", "phono3py and our own script, phonon Boltzmann transport with three-phonon scattering and randomly sampled four-phonon processes, after a fit of force constants to given forces (42 atoms, 147 three-phonon q-points): 16 min on 16 vCPUs (AMD EPYC).", "Together these used 7.1 vCPU-hours."]}}